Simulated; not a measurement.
{"title": "Diffusion of Li through RhSi, as an interstitial", "series": ["Guests in RhSi, between the sites", "Li in silicides, between the sites"], "method": "Plane-wave PAW DFT in our DFT code, in a neutral periodic cell of the ideal crystal, of fixed size, at 0 K, with no zero-point energy or spin–orbit coupling. The learned potential PET-OMat-S 1.0 proposed starting structures, and gives none of the values. r²SCAN relaxed them with quicker settings: a 2×2×2 k-mesh, a smearing of 0.2 eV, coarser grids, larger cores for a host's late metals, and plane waves that fade out around 390 eV. r²SCAN's energies are single points at those structures, on a 6×6×5 mesh (interpolated from a coarser one) with that cutoff at 450 eV and a search for lower electronic and magnetic states, and are extrapolated from a smearing of 0.1 eV to none. PBEsol, RPBE and optB86b-vdW gave single points on the coarse mesh, with spin only where r²SCAN has moments and with those structures stretched to each one's own lattice, and take r²SCAN's correction for the mesh.", "search": "The potential found 10 forms and tried 36 paths between them. r²SCAN then made 13 relaxations, screened the saddles that could matter by single points, and made 4 climbing-image elastic bands, from bent starts. No saddle's vibrations were calculated. The search lets the guest push out a host atom that stays near, but adds no other defect to the ideal crystal. This is diffusion through the perfect lattice, while in a real film grain boundaries are often much faster.", "definitions": "The migration barrier is the highest saddle of the lowest path found on which the guest can travel without end, over the defect's lowest form. The highest saddle over the guest's own element is the solution energy plus the barrier. The guest comes from body-centred cubic Li. A relaxation volume is by how much the defect would swell the crystal at a fixed shape (which the bulk modulus also assumes), and directions are on the conventional cell's three axes.", "known_errors": "Interstitials' barriers in compounds haven't been checked against measurements. In tests, a final mesh 1.6 times as dense moved 9 barriers by 0.01 eV on average (0.4% of their size, and 0.03 eV at most), and 21 vacancies' formation energies by 0.03 eV on average (1.4% of their size, and 0.13 eV at most). Cells of twice the size moved 14 barriers by 0.09 eV on average (3.0% of their size, and 0.39 eV at most), and 12 vacancies' formation energies by 0.07 eV on average (2.3% of their size, and 0.29 eV at most). VASP in our DFT code's place moved 7 barriers by 0.01 eV on average (0.3% of their size, and 0.02 eV at most), and 4 vacancies' formation energies by 0.01 eV on average (0.3% of their size, and 0.02 eV at most). The search can miss a lower path or form. Of 53 routes that a test searched again, twice as hard and with other potentials, 4 ended with a saddle or a resting form over 0.1 eV lower, and 2 with one that much higher, by up to 23% of the barrier. ", "host": {"name": "RhSi", "structure": "MnP type", "space_group": "Pnma (62)", "r²SCAN lattice constants, Å": [5.545, 3.092, 6.376], "r²SCAN bulk modulus, GPa": 218, "supercell": "96 sites, at least 11.26 Å from their images", "formation energy, eV per atom": {"r²SCAN": -0.85, "PBEsol": -0.88, "RPBE": -0.79, "optB86b-vdW": -0.78}, "r²SCAN mean Bader charges, e": {"Rh": -0.81, "Si": 0.81}, "r²SCAN chemical potentials, in eV from the pure elements'": {"Rh-rich": {"Rh": 0.0, "Si": -1.69}, "Si-rich": {"Rh": -1.69, "Si": 0.0}}}, "values": {"migration barrier, eV": {"r²SCAN": 1.26, "PBEsol": 1.32, "RPBE": 1.14, "optB86b-vdW": 1.29}, "solution energy, eV": {"r²SCAN": 0.95, "PBEsol": 1.02, "RPBE": 0.96, "optB86b-vdW": 0.89}, "highest saddle over the guest's own element, eV": {"r²SCAN": 2.21, "PBEsol": 2.34, "RPBE": 2.11, "optB86b-vdW": 2.18}, "directions": "That barrier is for travel along [0 1 0] or any equivalent.", "migration barrier within the (1 0 0) plane or any equivalent, eV": {"r²SCAN": 1.33, "PBEsol": 1.48, "RPBE": 1.25, "optB86b-vdW": 1.43}, "migration barrier in all three dimensions, eV": {"r²SCAN": 2.04, "PBEsol": 2.21, "RPBE": 1.9, "optB86b-vdW": 2.11}, "agreement": "r²SCAN, PBEsol, RPBE and optB86b-vdW put the migration barrier from 1.14 to 1.32 eV, a spread of 14% of r²SCAN's value."}, "rates": {"about": "Each is log₁₀ of a rate in s⁻¹, as ν exp(−E/kT) with that functional's energy. ν is 7.5 THz, the frequency in a sine-shaped well of the limiting hop's r²SCAN height, length and mass. That leaves out the entropy and the number of equivalent hops, which can add two or more decades, and an error of 0.1 eV is 0.75 decades at 400 °C.", "one interstitial's passages over the highest saddle": {"100 °C": {"r²SCAN": -4.1, "PBEsol": -5.0, "RPBE": -2.5, "optB86b-vdW": -4.5}, "400 °C": {"r²SCAN": 3.5, "PBEsol": 3.0, "RPBE": 4.3, "optB86b-vdW": 3.2}, "800 °C": {"r²SCAN": 7.0, "PBEsol": 6.7, "RPBE": 7.5, "optB86b-vdW": 6.8}}}, "the lowest form, in r²SCAN": {"form": "The guest lies off the sites, 1.89 Å from the nearest.", "guest's nearest atoms' distances, Å": {"Si": [2.14, 2.14, 2.26, 2.35], "Rh": [2.33, 2.33, 2.37, 2.37, 2.48]}, "guest's Bader charge, e": 0.79, "guest's Bader volume, Å³": 2.2, "guest's moment, μB": 0.0, "relaxation volume, Å³": 7.9, "atoms around the guest (x y z from it, Å)": "Si 0.27 1.76 -1.18; Si 0.27 -1.76 -1.18; Si -0.54 0.00 2.19; Rh -1.52 1.66 0.60; Rh -1.52 -1.66 0.60; Si 2.33 0.00 -0.31; Rh 1.26 1.62 1.18; Rh 1.26 -1.62 1.18; Rh -1.50 0.00 -1.98; Rh 1.25 0.00 -2.54; Si -3.24 0.00 -0.31"}, "the highest saddle, in r²SCAN": {"on a hop in which": "an atom of Si moves 1.77 Å and the guest moves 1.73 Å", "guest's nearest atoms' distances, Å": {"Si": [2.25, 2.4, 2.77, 2.79], "Rh": [2.3, 2.32, 2.55, 2.67]}, "guest's Bader charge, e": 0.83, "guest's Bader volume, Å³": 2.8, "guest's moment, μB": 0.0, "relaxation volume, Å³": 12.6, "atoms around the guest (x y z from it, Å)": "Si 0.16 0.43 2.20; Rh -1.09 0.45 -1.98; Rh 1.83 0.47 -1.34; Si -2.12 -1.09 -0.30; Rh 1.70 -1.24 1.44; Rh -1.10 -1.42 1.97; Si -0.01 -2.74 0.38; Si -2.03 1.90 -0.27; Rh 1.69 2.07 1.42; Si 0.69 -1.06 -2.81; Rh -1.11 2.26 1.97; Rh -1.03 -2.57 -1.85; Rh 1.74 -2.57 -1.23; Si 0.68 1.94 -2.82"}, "path": {"about": "Energies here are r²SCAN's with the quicker settings, over form A, which is the lowest with the final ones. These hops can be repeated without end, and each round advances the guest by 3.09 Å along [0 1 0] on average.", "forms": {"A": {"energy, eV": 0.0, "form": "The guest lies off the sites, 1.89 Å from the nearest."}, "B": {"energy, eV": 1.23, "form": "The guest is on a site of Si, 0.34 Å from its centre. An atom of Si lies off the sites, 2.2 Å from the guest."}}, "hops": [{"from": "A", "to": "B", "in which": "an atom of Si moves 1.77 Å and the guest moves 1.73 Å", "top, eV": 1.26}, {"from": "B", "to": "A", "in which": "an atom of Si moves 1.77 Å and the guest moves 1.73 Å", "top, eV": 1.26}]}, "run_times": ["r²SCAN relaxation of the perfect supercell, in our DFT code (96 atoms): 36 s on 16 vCPUs (AMD EPYC).", "r²SCAN single points at the full cutoff, on the fine mesh with a search for lower electronic states, and on the coarse mesh, in our DFT code, 5 runs (96 to 97 atoms): 26 to 65 s each on one H100.", "single points in PBEsol, RPBE, optB86b-vdW, in our DFT code, 2 runs (96 to 97 atoms): 8 to 41 s each on one H100.", "relaxations of a reference crystal or molecule in each functional, in our DFT code, 8 runs (1 to 8 atoms): 6 to 69 s each on 8 vCPUs (AMD EPYC, Intel Xeon).", "a search for forms and paths with the learned potential PET-OMat-S 1.0, which only proposes structures (97 atoms): 903 s on 8 vCPUs (AMD EPYC).", "a stretch of the search for the lowest path, which is many r²SCAN relaxations and elastic bands, in our DFT code (97 atoms): 99 s on one H100."]}